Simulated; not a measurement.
{"formula": "Sr5La6Ta4O24", "space_group": "C2/c", "property": "orbital make-up of the electronic states", "method": {"name": "r²SCAN, with Löwdin's projections of the states", "program": "our DFT code", "known_error": "In our tests on 61 crystals, our DFT code and VASP agreed within 0.05 eV on a centre and 1 point on a share nine times in ten, but another choice of orbitals often changes a share by 10 to 60% of itself, and typically moves a centre by 0.1 eV, or by 0.3 for an early metal's d and 0.7 for a metal's p."}, "notes": ["Our DFT code projects the states on free atoms' orbitals, made orthogonal by Löwdin's method, and our own script averages over energy, so counts and shares are approximate.", "A shell's centre is the mean energy of the middle 80% of its filled states, over all its element's atoms, and its marks are the means around their 10% and 90% points. Its count includes its share of the bonds, so a formally empty shell has one too.", "What a shell has below the lowest energy that is counted, as in the 2s bands of N, O and F, is left out, so its count can be short.", "Energies are from the valence-band top, and states are counted down to −12 eV. A shell may have gaps between its marks, so its centre is a mean and needn't be a level. Weight in a distant band can pull a mark far out, and the centre too.", "The shares of the highest filled and the lowest empty state are means over any states that are degenerate with them. Those within 0.3 eV can differ, since a flatter band nearby can outweigh that state.", "The rest of the states lies in shells that aren't named, such as most elements' outer s, or in no orbital, as between the atoms. Most metals' empty p shells aren't projected on, so their neighbours' counts and shares take in part of that weight.", "The empty d shell of Sr is projected on for the shares, and not for the counts.", "The d shells of Sr and La are wide enough to take in part of the neighbours' states, so their weight in the filled states can be too high.", "The f shell of La is empty in the free atom, so its count is mixed in from other states, and its weight in the filled states depends much on the projection.", "r²SCAN puts the empty f levels of La too low, so their share of the lowest empty states can be too high.", "These states are calculated without spin–orbit coupling, which would split Ta 5d.", "The remaining notes are on the crystal's structure and ground state.", "In a wide-gap oxide of Ti, V, Nb, Ta, Mo or W, the gap in r²SCAN is typically 0 to 15% below the measured edge of absorption, by our tests."], "structure": {"cell": {"a": 16.43, "b": 16.574, "c": 11.624, "beta": 134.8}, "sites": [["Sr", "4e", 0, 0.1135, 0.25], ["Sr", "4e", 0, 0.6354, 0.25], ["Sr", "4e", 0, 0.8564, 0.25], ["Sr", "8f", 0.2331, 0.115, 0.777], ["La", "8f", 0.0244, 0.284, 0.4819], ["La", "8f", 0.2036, 0.1336, 0.1865], ["La", "8f", 0.2075, 0.4671, 0.4337], ["Ta", "4a", 0, 0, 0], ["Ta", "4b", 0, 0.5, 0], ["Ta", "4c", 0.25, 0.25, 0], ["Ta", "4d", 0.25, 0.25, 0.5], ["O", "8f", 0.005, 0.1174, 0.5411], ["O", "8f", 0.0799, 0.4095, 0.1618], ["O", "8f", 0.1012, 0.4718, 0.9678], ["O", "8f", 0.1136, 0.4254, 0.6819], ["O", "8f", 0.1202, 0.2238, 0.2623], ["O", "8f", 0.1235, 0.0264, 0.2408], ["O", "8f", 0.1306, 0.2675, 0.0051], ["O", "8f", 0.1289, 0.0084, 0.5196], ["O", "8f", 0.1339, 0.2571, 0.7612], ["O", "8f", 0.1729, 0.1787, 0.5329], ["O", "8f", 0.1725, 0.3426, 0.5053], ["O", "8f", 0.2189, 0.1323, 0.9819]], "relaxed_in": "r²SCAN", "starting_structure": "a guess, made by putting other elements into another crystal's structure, and relaxing or resizing it with learned potentials"}, "values": {"filled_shells": {"La 5d": {"electrons_per_atom": 1.1, "centre_eV": -2.37, "lower_mark_eV": -3.7, "upper_mark_eV": -0.9}, "La 4f": {"electrons_per_atom": 0.2, "centre_eV": -1.43, "lower_mark_eV": -3.2, "upper_mark_eV": -0.4}, "Ta 5d": {"electrons_per_atom": 2.3, "centre_eV": -3.23, "lower_mark_eV": -3.8, "upper_mark_eV": -2.4}, "O 2p": {"electrons_per_atom": 4.9, "centre_eV": -1.73, "lower_mark_eV": -3.5, "upper_mark_eV": -0.4}}, "shares_within_0.3_eV_of_the_valence_band_top_percent": {"O 2p": 94, "La 5d": 1, "La 4f": 1, "Sr 4d": 1, "the rest": 3}, "shares_within_0.3_eV_of_the_conduction_band_bottom_percent": {"Ta 5d": 40, "La 5d": 23, "La 4f": 16, "O 2p": 10, "Sr 4d": 8, "the rest": 3}, "shares_of_the_highest_filled_state_percent": {"O 2p": 96, "Sr 4d": 1, "La 5d": 1, "the rest": 2}, "shares_of_the_lowest_empty_state_percent": {"Ta 5d": 38, "La 5d": 32, "O 2p": 10, "Sr 4d": 9, "La 4f": 7, "the rest": 3}}, "ground_state": {"method": "r²SCAN", "program": "our DFT code", "energy_above_hull_meV_per_atom": 0, "magnetic_order": "none"}, "run_times": {"this_property": ["Our DFT code, r²SCAN single point with density of states, 2 runs (78 atoms, 3×3×3 k-mesh, 7×7×7 k-mesh for the density of states): 8.9 to 21 min each on 16 vCPUs.", "Of these, the runs added for the analysis of the shells (methods run: r²SCAN) used 2.4 vCPU-hours.", "Of these, the runs added for the analysis of the band edges (methods run: r²SCAN) used 5.5 vCPU-hours.", "A calculation may also rest on runs that weren't added for it."]}}